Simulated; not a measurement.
{"material": "Pnma BaSi₂O₅(100) on Pnma GaO₂H(100)", "family": "junctions of semiconductors and insulators", "design": {"substrate": "GaO2H", "film": "BaSi2O5", "fit": 1}, "method": "One abrupt interface between two stoichiometric slabs in vacuum, at 0 K, with the film strained to the substrate. Indices are on the axes of each space group's standard setting. Each crystal was relaxed beforehand in r²SCAN+rVV10 in VASP. The learned potential PET-MAD ranked its faces and endings, and with D3 chose the arrangement, and but for magnetic metals and some other magnets set the film's thinning and inner displacements and each slab's far face, which DFT holds as they are. r²SCAN+rVV10 in our DFT code (PAW, 480 eV, dipole correction) relaxed up to 6 Å on each side of the interface, and the same atoms of each slab alone, for up to three pairs of endings. The values are those of the pair with the highest work of separation less the cost of its two cuts, which is the potential's less what the bare slabs gain in DFT. Band edges are those of the unstrained bulk crystals in HSE06, plus any spin–orbit shift from r²SCAN in VASP, lined up by the atoms' potentials in each slab's middle, and followed to the interface along any field there.", "check_against_measurements": {"summary": "The valence offsets were compared with published measurements on 103 pairs, whatever face was measured, and the conduction offsets on 40, many of them derived from measured gaps. They were 0.91 and 0.93 eV off (root mean square). Half of the valence offsets were within 0.38 eV, but 19 missed by over 1 eV, and the worst by 3.9 eV. Sorted afterwards, those with a face that is said to be made neutral by a partly filled plane, or with a warning of a field, did no better than predicting no change, and those with a gap of over 6 eV were about 1.2 eV off. The work and the dipole are unchecked. About a fifth of the library was added after this comparison: most of its magnets, ordered alloys and semimetals, every crystal of over 24 atoms, and those with Pr, Nd or a noble gas.", "properties": {"valence offset": {"bar": "missed, with a mean error in a change of 0.92 eV, against a bar of 0.35 and 1.76 for predicting no change", "least_change_taken_as_resolved": "0.95 eV"}, "conduction offset": {"bar": "missed, with a mean error in a change of 0.70 eV, against a bar of 0.35 and 1.42 for predicting no change", "least_change_taken_as_resolved": "0.95 eV"}}}, "warnings": ["Only those faces of BaSi₂O₅ that have small cells were tried, so it may have one of lower energy.", "Nothing tests how far the two crystals would react in time, or whether this interface could be grown. Other faces, endings or oxygen contents can give very different values."], "caution": "Some of these results are doubtful; see the notes after them.", "substrate": {"formula": "GaO2H", "space_group": "Pnma", "lattice_lengths_A": [9.763, 2.968, 4.479], "face": "(100)", "cells_in_the_ending": 1, "outer_planes_before_relaxing": "O, H at 0.3 Å, Ga at 0.8 Å, O at 1.3 Å", "on_the_relaxed_bare_face": "each element's outermost atom lies at a depth of 0.0 Å for O, 0.1 Å for H and 1.0 Å for Ga", "hse06_gap_eV": 5.52, "r2scan_rvv10_gap_without_spin_orbit_coupling_eV": 4.35, "spin_orbit_coupling_included": true, "bare_ionisation_energy_eV": 8.72, "bare_electron_affinity_eV": 3.2}, "film": {"formula": "BaSi2O5", "space_group": "Pnma", "lattice_lengths_A": [13.518, 7.658, 4.581], "face": "(100)", "cells_in_the_ending": 1, "outer_planes_before_relaxing": "Ba, O₂ at 0.6 Å, Si₂O at 1.8 Å, O₂ at 2.4 Å", "on_the_relaxed_bare_face": "each element's outermost atom lies at a depth of 0.0 Å for Ba, 0.4 Å for O and 1.7 Å for Si", "note": "The lattice lengths are the unstrained crystal's, and the bare levels the strained film's.", "hse06_gap_eV": 6.68, "r2scan_rvv10_gap_without_spin_orbit_coupling_eV": 5.45, "spin_orbit_coupling_included": true, "bare_ionisation_energy_eV": 5.78, "bare_electron_affinity_eV": -0.9}, "fit": "2 cells of BaSi₂O₅(100) on 5 of GaO₂H(100), with [001] along [001], in 66.5 Å² and 256 atoms; the film is strained by −2.2% and −3.1% in the plane and +2.2% along its normal", "values": {"valence_offset_eV": 1.79, "conduction_offset_eV": 2.95, "work_of_separation_J_per_m2": 0.36, "shortest_distance_across_A": 2.49, "interface_dipole_eV": -1.15, "alignment": "staggered (type II), with the lower conduction edge in GaO₂H and the higher valence edge in BaSi₂O₅"}, "standard_errors": {}, "definitions": {"valence_offset_eV": "The film's valence edge less the substrate's.", "conduction_offset_eV": "The film's conduction edge less the substrate's.", "work_of_separation_J_per_m2": "The energy to part the interface into two relaxed slabs, with the film still strained.", "shortest_distance_across_A": "The shortest distance between an atom of the substrate and one of the film.", "interface_dipole_eV": "How far joining raises the film's levels against the substrate's, from where a common vacuum level puts them."}, "search": ["the learned potential PET-MAD, with D3's dispersion, relaxed 32 placings, and has a work of separation of 0.38 J/m² for this one", "GaO₂H ends, before relaxing and in one cell of its face, in O, H at 0.3 Å, Ga at 0.8 Å, O at 1.3 Å", "BaSi₂O₅ ends, before relaxing and in one cell of its face, in Ba, O₂ at 0.6 Å, Si₂O at 1.8 Å, O₂ at 2.4 Å"], "other_endings": [], "bonding": "shortest distance across 2.49 Å (O–H, the film's atom first); contacts within 1.17 times their covalent radii and 0.7 Å of both atoms' shortest: Ba–O 4.5 per nm² at 2.75–3.17 Å", "structure": {"cell_A": [[0.0, 4.479, 0.0], [-14.84, 0.0, 0.0], [0.0, 0.0, 53.76]], "symbols": "O H Ga O O Ga H O O H Ga O O Ga H O O H Ga O O Ga H O O H Ga O O Ga H O O H Ga O O Ga H O O H Ga O O Ga H O O H Ga O O Ga H O O H Ga O O Ga H O O H Ga O O Ga H O O H Ga O O Ga H O O H Ga O O Ga H O O H Ga O O Ga H O O H Ga O O Ga H O O H Ga O O Ga H O O H Ga O O Ga H O O H Ga O O Ga H O O H Ga O O Ga H O O H Ga O O Ga H O O H Ga O O Ga H O O H Ga O O Ga H O Ba O O O Si Si O O O O Si Si O O O Ba Ba O O O Si Si O O O O Si Si O O O Ba Ba O O O Si Si O O O O Si Si O O O Ba Ba O O O Si Si O O O O Si Si O O O Ba Ba O O O Si Si O O O O Si Si O O O Ba Ba O O O Si Si O O O O Si Si O O O Ba", "substrate_atoms": 160, "positions_from_the_learned_potential_A": [[-11.13, 0.6, 6.72], [-11.13, 1.56, 6.89], [-9.65, 4.25, 7.71], [-11.13, 3.04, 8.09], [-9.65, 0.85, 9.27], [-11.13, 2.0, 9.71], [-9.65, 4.06, 10.24], [-9.65, 3.12, 10.57], [-11.13, 1.35, 11.67], [-11.13, 0.41, 12.02], [-9.65, 2.48, 12.52], [-11.13, 3.61, 13.01], [-9.65, 1.37, 14.12], [-11.13, 0.24, 14.61], [-9.65, 2.65, 15.11], [-9.65, 3.59, 15.46], [-11.13, 0.89, 16.55], [-11.13, 1.83, 16.9], [-9.65, 4.24, 17.4], [-11.13, 3.1, 17.9], [-9.65, 0.86, 19.0], [-11.13, 2.0, 19.49], [-9.65, 4.07, 19.99], [-9.65, 3.13, 20.34], [-11.14, 1.36, 21.44], [-11.13, 0.41, 21.77], [-9.64, 2.49, 22.29], [-11.14, 3.61, 22.76], [-9.65, 1.41, 23.86], [-11.12, 0.24, 24.29], [-9.64, 3.17, 25.78], [-9.65, 4.05, 25.4], [-8.16, 0.6, 6.72], [-8.16, 1.56, 6.89], [-6.68, 4.25, 7.71], [-8.16, 3.04, 8.09], [-6.68, 0.85, 9.27], [-8.16, 2.0, 9.71], [-6.68, 4.06, 10.24], [-6.68, 3.12, 10.57], [-8.16, 1.35, 11.67], [-8.16, 0.41, 12.02], [-6.68, 2.48, 12.52], [-8.16, 3.61, 13.01], [-6.68, 1.37, 14.12], [-8.16, 0.24, 14.61], [-6.68, 2.65, 15.11], [-6.68, 3.59, 15.46], [-8.16, 0.89, 16.55], [-8.16, 1.83, 16.9], [-6.68, 4.24, 17.4], [-8.16, 3.1, 17.9], [-6.68, 0.86, 19.0], [-8.16, 2.0, 19.49], [-6.68, 4.07, 19.99], [-6.68, 3.13, 20.34], [-8.15, 1.36, 21.45], [-8.16, 0.42, 21.77], [-6.68, 2.48, 22.28], [-8.16, 3.62, 22.77], [-6.68, 1.44, 23.94], [-8.17, 0.24, 24.3], [-6.68, 2.88, 25.04], [-6.67, 3.84, 25.27], [-5.19, 0.6, 6.72], [-5.19, 1.56, 6.89], [-3.71, 4.25, 7.71], [-5.2, 3.04, 8.09], [-3.71, 0.85, 9.27], [-5.2, 2.0, 9.71], [-3.71, 4.06, 10.24], [-3.71, 3.12, 10.57], [-5.19, 1.35, 11.67], [-5.19, 0.41, 12.02], [-3.71, 2.48, 12.52], [-5.19, 3.61, 13.01], [-3.71, 1.37, 14.12], [-5.19, 0.24, 14.61], [-3.71, 2.65, 15.11], [-3.71, 3.59, 15.46], [-5.19, 0.89, 16.55], [-5.19, 1.83, 16.9], [-3.71, 4.24, 17.4], [-5.19, 3.1, 17.9], [-3.71, 0.86, 19.0], [-5.19, 2.0, 19.49], [-3.71, 4.07, 19.99], [-3.71, 3.13, 20.34], [-5.19, 1.36, 21.45], [-5.19, 0.41, 21.74], [-3.7, 2.48, 22.3], [-5.19, 3.61, 22.75], [-3.71, 1.43, 23.91], [-5.19, 0.24, 24.25], [-3.72, 2.98, 25.38], [-3.74, 3.95, 25.37], [-2.23, 0.6, 6.72], [-2.22, 1.56, 6.89], [-0.74, 4.25, 7.71], [-2.23, 3.04, 8.09], [-0.74, 0.85, 9.27], [-2.23, 2.0, 9.71], [-0.74, 4.06, 10.24], [-0.74, 3.12, 10.57], [-2.23, 1.35, 11.67], [-2.23, 0.41, 12.02], [-0.74, 2.48, 12.52], [-2.23, 3.61, 13.01], [-0.74, 1.37, 14.12], [-2.23, 0.24, 14.61], [-0.74, 2.65, 15.11], [-0.74, 3.59, 15.46], [-2.23, 0.89, 16.55], [-2.23, 1.83, 16.9], [-0.74, 4.24, 17.4], [-2.23, 3.1, 17.9], [-0.74, 0.86, 19.0], [-2.23, 2.0, 19.49], [-0.74, 4.07, 19.99], [-0.74, 3.13, 20.34], [-2.23, 1.36, 21.45], [-2.23, 0.42, 21.79], [-0.75, 2.48, 22.3], [-2.23, 3.62, 22.79], [-0.75, 1.43, 23.91], [-2.23, 0.24, 24.33], [-0.72, 2.99, 25.4], [-0.71, 3.96, 25.37], [-14.1, 0.6, 6.72], [-14.1, 1.56, 6.89], [-12.61, 4.25, 7.71], [-14.1, 3.04, 8.09], [-12.62, 0.85, 9.27], [-14.1, 2.0, 9.71], [-12.61, 4.06, 10.24], [-12.61, 3.12, 10.57], [-14.1, 1.35, 11.67], [-14.1, 0.41, 12.02], [-12.61, 2.48, 12.52], [-14.1, 3.61, 13.01], [-12.61, 1.37, 14.12], [-14.1, 0.24, 14.61], [-12.61, 2.65, 15.11], [-12.61, 3.59, 15.46], [-14.1, 0.89, 16.55], [-14.1, 1.83, 16.9], [-12.61, 4.24, 17.4], [-14.1, 3.1, 17.9], [-12.61, 0.86, 19.0], [-14.1, 2.0, 19.49], [-12.61, 4.07, 19.99], [-12.61, 3.13, 20.34], [-14.1, 1.36, 21.45], [-14.1, 0.41, 21.75], [-12.61, 2.47, 22.28], [-14.1, 3.61, 22.74], [-12.62, 1.44, 23.94], [-14.11, 0.24, 24.25], [-12.61, 2.88, 25.01], [-12.62, 3.83, 25.26], [-9.53, 1.96, 47.04], [-8.05, 4.03, 46.65], [-11.01, 4.03, 46.63], [-5.82, 0.65, 45.66], [-4.33, 0.1, 45.36], [-7.31, 0.09, 45.37], [-8.15, 1.39, 44.8], [-10.92, 1.4, 44.8], [-7.18, 3.62, 44.04], [-4.45, 3.64, 44.02], [-11.04, 2.35, 43.48], [-8.02, 2.34, 43.49], [-9.53, 2.88, 43.15], [-7.38, 1.76, 42.17], [-4.25, 1.77, 42.16], [-5.83, 4.16, 41.54], [-9.54, 1.73, 40.39], [-7.98, 4.13, 39.75], [-11.12, 4.12, 39.77], [-5.83, 3.02, 38.77], [-4.32, 3.55, 38.44], [-7.34, 3.55, 38.43], [-8.17, 2.25, 37.91], [-10.91, 2.25, 37.91], [-7.2, 0.01, 37.11], [-4.46, 0.02, 37.12], [-11.05, 1.31, 36.59], [-8.03, 1.31, 36.58], [-9.54, 0.78, 36.25], [-7.41, 1.88, 35.25], [-4.27, 1.89, 35.27], [-5.83, 3.97, 34.64], [-9.54, 1.92, 33.48], [-7.97, 4.01, 32.89], [-11.1, 4.01, 32.9], [-5.83, 0.63, 31.92], [-4.31, 0.11, 31.57], [-7.34, 0.1, 31.56], [-8.17, 1.39, 31.03], [-10.9, 1.39, 31.03], [-7.2, 3.62, 30.26], [-4.45, 3.62, 30.28], [-11.03, 2.33, 29.69], [-8.04, 2.33, 29.69], [-9.53, 2.9, 29.41], [-7.32, 1.77, 28.41], [-4.34, 1.8, 28.41], [-5.8, 4.19, 27.98], [-2.11, 1.96, 47.04], [-0.63, 4.03, 46.65], [-3.59, 4.03, 46.63], [-13.24, 0.65, 45.66], [-11.75, 0.1, 45.36], [-14.73, 0.09, 45.37], [-0.73, 1.39, 44.8], [-3.5, 1.4, 44.8], [-14.6, 3.62, 44.04], [-11.87, 3.64, 44.02], [-3.62, 2.35, 43.48], [-0.6, 2.34, 43.49], [-2.11, 2.88, 43.15], [-14.8, 1.76, 42.17], [-11.67, 1.77, 42.16], [-13.25, 4.16, 41.54], [-2.12, 1.73, 40.39], [-0.56, 4.13, 39.75], [-3.7, 4.12, 39.77], [-13.25, 3.02, 38.77], [-11.74, 3.55, 38.44], [-14.76, 3.55, 38.43], [-0.75, 2.25, 37.91], [-3.49, 2.25, 37.91], [-14.62, 0.01, 37.11], [-11.88, 0.02, 37.12], [-3.63, 1.31, 36.59], [-0.61, 1.31, 36.58], [-2.12, 0.78, 36.25], [-14.83, 1.88, 35.25], [-11.69, 1.89, 35.27], [-13.25, 3.97, 34.64], [-2.12, 1.92, 33.48], [-0.55, 4.02, 32.91], [-3.68, 4.02, 32.91], [-13.25, 0.63, 31.92], [-11.73, 0.1, 31.57], [-14.76, 0.11, 31.57], [-0.75, 1.39, 31.04], [-3.48, 1.39, 31.03], [-14.63, 3.62, 30.28], [-11.87, 3.62, 30.27], [-3.61, 2.33, 29.7], [-0.63, 2.33, 29.7], [-2.12, 2.9, 29.42], [-14.74, 1.8, 28.42], [-11.76, 1.79, 28.41], [-13.27, 4.19, 28.0]], "relaxed_positions_A": [[-11.13, 0.6, 6.72], [-11.13, 1.56, 6.89], [-9.65, 4.25, 7.71], [-11.13, 3.04, 8.09], [-9.65, 0.85, 9.27], [-11.13, 2.0, 9.71], [-9.65, 4.06, 10.24], [-9.65, 3.12, 10.57], [-11.13, 1.35, 11.67], [-11.13, 0.41, 12.02], [-9.65, 2.48, 12.52], [-11.13, 3.61, 13.01], [-9.65, 1.37, 14.12], [-11.13, 0.24, 14.61], [-9.65, 2.65, 15.11], [-9.65, 3.59, 15.46], [-11.13, 0.89, 16.55], [-11.13, 1.83, 16.9], [-9.65, 4.24, 17.4], [-11.13, 3.1, 17.9], [-9.65, 0.86, 19.0], [-11.13, 2.0, 19.49], [-9.65, 4.07, 19.99], [-9.65, 3.13, 20.34], [-11.14, 1.35, 21.43], [-11.13, 0.4, 21.74], [-9.65, 2.47, 22.3], [-11.14, 3.59, 22.77], [-9.65, 1.34, 23.81], [-11.11, 0.21, 24.3], [-9.65, 3.34, 26.07], [-9.65, 4.06, 25.43], [-8.16, 0.6, 6.72], [-8.16, 1.56, 6.89], [-6.68, 4.25, 7.71], [-8.16, 3.04, 8.09], [-6.68, 0.85, 9.27], [-8.16, 2.0, 9.71], [-6.68, 4.06, 10.24], [-6.68, 3.12, 10.57], [-8.16, 1.35, 11.67], [-8.16, 0.41, 12.02], [-6.68, 2.48, 12.52], [-8.16, 3.61, 13.01], [-6.68, 1.37, 14.12], [-8.16, 0.24, 14.61], [-6.68, 2.65, 15.11], [-6.68, 3.59, 15.46], [-8.16, 0.89, 16.55], [-8.16, 1.83, 16.9], [-6.68, 4.24, 17.4], [-8.16, 3.1, 17.9], [-6.68, 0.86, 19.0], [-8.16, 2.0, 19.49], [-6.68, 4.07, 19.99], [-6.68, 3.13, 20.34], [-8.15, 1.35, 21.43], [-8.17, 0.4, 21.75], [-6.68, 2.45, 22.3], [-8.16, 3.59, 22.77], [-6.68, 1.4, 23.93], [-8.18, 0.21, 24.31], [-6.68, 2.83, 25.02], [-6.67, 3.79, 25.25], [-5.19, 0.6, 6.72], [-5.19, 1.56, 6.89], [-3.71, 4.25, 7.71], [-5.2, 3.04, 8.09], [-3.71, 0.85, 9.27], [-5.2, 2.0, 9.71], [-3.71, 4.06, 10.24], [-3.71, 3.12, 10.57], [-5.19, 1.35, 11.67], [-5.19, 0.41, 12.02], [-3.71, 2.48, 12.52], [-5.19, 3.61, 13.01], [-3.71, 1.37, 14.12], [-5.19, 0.24, 14.61], [-3.71, 2.65, 15.11], [-3.71, 3.59, 15.46], [-5.19, 0.89, 16.55], [-5.19, 1.83, 16.9], [-3.71, 4.24, 17.4], [-5.19, 3.1, 17.9], [-3.71, 0.86, 19.0], [-5.19, 2.0, 19.49], [-3.71, 4.07, 19.99], [-3.71, 3.13, 20.34], [-5.21, 1.34, 21.43], [-5.2, 0.39, 21.72], [-3.7, 2.44, 22.32], [-5.19, 3.57, 22.74], [-3.71, 1.34, 23.86], [-5.18, 0.19, 24.25], [-3.71, 3.13, 25.88], [-3.74, 4.0, 25.44], [-2.23, 0.6, 6.72], [-2.22, 1.56, 6.89], [-0.74, 4.25, 7.71], [-2.23, 3.04, 8.09], [-0.74, 0.85, 9.27], [-2.23, 2.0, 9.71], [-0.74, 4.06, 10.24], [-0.74, 3.12, 10.57], [-2.23, 1.35, 11.67], [-2.23, 0.41, 12.02], [-0.74, 2.48, 12.52], [-2.23, 3.61, 13.01], [-0.74, 1.37, 14.12], [-2.23, 0.24, 14.61], [-0.74, 2.65, 15.11], [-0.74, 3.59, 15.46], [-2.23, 0.89, 16.55], [-2.23, 1.83, 16.9], [-0.74, 4.24, 17.4], [-2.23, 3.1, 17.9], [-0.74, 0.86, 19.0], [-2.23, 2.0, 19.49], [-0.74, 4.07, 19.99], [-0.74, 3.13, 20.34], [-2.23, 1.34, 21.43], [-2.23, 0.4, 21.76], [-0.76, 2.45, 22.32], [-2.23, 3.57, 22.81], [-0.75, 1.33, 23.85], [-2.22, 0.2, 24.37], [-0.72, 3.19, 25.96], [-0.71, 4.01, 25.45], [-14.1, 0.6, 6.72], [-14.1, 1.56, 6.89], [-12.61, 4.25, 7.71], [-14.1, 3.04, 8.09], [-12.62, 0.85, 9.27], [-14.1, 2.0, 9.71], [-12.61, 4.06, 10.24], [-12.61, 3.12, 10.57], [-14.1, 1.35, 11.67], [-14.1, 0.41, 12.02], [-12.61, 2.48, 12.52], [-14.1, 3.61, 13.01], [-12.61, 1.37, 14.12], [-14.1, 0.24, 14.61], [-12.61, 2.65, 15.11], [-12.61, 3.59, 15.46], [-14.1, 0.89, 16.55], [-14.1, 1.83, 16.9], [-12.61, 4.24, 17.4], [-14.1, 3.1, 17.9], [-12.61, 0.86, 19.0], [-14.1, 2.0, 19.49], [-12.61, 4.07, 19.99], [-12.61, 3.13, 20.34], [-14.09, 1.34, 21.43], [-14.1, 0.39, 21.72], [-12.61, 2.45, 22.29], [-14.1, 3.57, 22.75], [-12.62, 1.4, 23.94], [-14.12, 0.19, 24.26], [-12.6, 2.82, 24.99], [-12.62, 3.78, 25.24], [-9.53, 2.16, 46.82], [-8.05, 4.22, 46.42], [-11.0, 4.22, 46.41], [-5.82, 0.84, 45.44], [-4.33, 0.29, 45.13], [-7.31, 0.28, 45.14], [-8.15, 1.58, 44.58], [-10.91, 1.59, 44.58], [-7.18, 3.82, 43.81], [-4.45, 3.83, 43.79], [-11.04, 2.55, 43.26], [-8.01, 2.53, 43.27], [-9.52, 3.07, 42.93], [-7.38, 1.95, 41.95], [-4.24, 1.97, 41.93], [-5.82, 4.35, 41.32], [-9.53, 1.92, 40.16], [-7.98, 4.32, 39.53], [-11.11, 4.31, 39.55], [-5.83, 3.22, 38.54], [-4.32, 3.74, 38.21], [-7.33, 3.74, 38.21], [-8.16, 2.45, 37.68], [-10.91, 2.44, 37.69], [-7.2, 0.2, 36.88], [-4.45, 0.21, 36.89], [-11.04, 1.5, 36.36], [-8.03, 1.5, 36.36], [-9.54, 0.97, 36.03], [-7.4, 2.07, 35.02], [-4.26, 2.09, 35.04], [-5.82, 4.16, 34.41], [-9.53, 2.11, 33.26], [-7.97, 4.21, 32.65], [-11.09, 4.24, 32.65], [-5.82, 0.85, 31.64], [-4.32, 0.29, 31.31], [-7.34, 0.31, 31.32], [-8.19, 1.59, 30.77], [-10.9, 1.63, 30.79], [-7.21, 3.82, 30.02], [-4.49, 3.77, 30.04], [-11.02, 2.56, 29.45], [-8.05, 2.53, 29.44], [-9.53, 3.09, 29.11], [-7.3, 2.0, 28.17], [-4.25, 2.04, 28.09], [-5.8, 4.43, 27.81], [-2.11, 2.16, 46.82], [-0.63, 4.22, 46.42], [-3.58, 4.22, 46.41], [-13.24, 0.84, 45.44], [-11.75, 0.29, 45.13], [-14.73, 0.28, 45.14], [-0.73, 1.58, 44.58], [-3.49, 1.59, 44.58], [-14.6, 3.82, 43.81], [-11.87, 3.83, 43.79], [-3.62, 2.55, 43.26], [-0.59, 2.53, 43.27], [-2.1, 3.07, 42.93], [-14.8, 1.95, 41.95], [-11.66, 1.97, 41.93], [-13.24, 4.35, 41.32], [-2.11, 1.92, 40.16], [-0.56, 4.32, 39.53], [-3.69, 4.31, 39.55], [-13.25, 3.22, 38.54], [-11.74, 3.74, 38.21], [-14.75, 3.74, 38.21], [-0.74, 2.45, 37.68], [-3.49, 2.44, 37.69], [-14.62, 0.2, 36.88], [-11.87, 0.21, 36.89], [-3.62, 1.5, 36.36], [-0.61, 1.5, 36.36], [-2.12, 0.97, 36.03], [-14.82, 2.07, 35.02], [-11.68, 2.09, 35.04], [-13.24, 4.16, 34.41], [-2.11, 2.11, 33.26], [-0.56, 4.2, 32.64], [-3.68, 4.21, 32.64], [-13.25, 0.85, 31.64], [-11.73, 0.34, 31.32], [-14.75, 0.28, 31.31], [-0.76, 1.52, 30.7], [-3.47, 1.54, 30.72], [-14.57, 3.75, 30.04], [-11.84, 3.87, 30.01], [-3.59, 2.54, 29.43], [-0.64, 2.54, 29.42], [-2.11, 3.18, 29.22], [-14.83, 2.06, 28.06], [-11.78, 2.03, 28.17], [-13.27, 4.46, 27.82]], "largest_force_eV_per_A": 0.056}, "notes_on_the_results": {"warnings": ["The joined cell has rearranged, moving an atom of H in GaO₂H by 1.4 Å, and another search could end elsewhere."]}, "run_times": ["structure search with the learned potential PET-MAD and D3 (256 atoms): 847 s on 16 vCPUs (Intel Xeon).", "r²SCAN+rVV10 potentials and edges of a bulk crystal in our DFT code, 2 runs (16 to 32 atoms): 7 to 9 s each on 16 vCPUs (AMD EPYC, Intel Xeon).", "HSE06 band edges of a bulk crystal in our DFT code (16 atoms): 7 s on 16 vCPUs (AMD EPYC).", "HSE06 band edges of a bulk crystal in our DFT code (32 atoms): 20 s on 60 vCPUs (Intel Xeon).", "r²SCAN+rVV10 relaxation of a slab in our DFT code, 3 runs (96 to 256 atoms): 121 to 2,942 s each on 16 vCPUs (AMD EPYC, Intel Xeon).", "r²SCAN+rVV10 single point of a slab in our DFT code, 3 runs (96 to 256 atoms): 74 to 441 s each on 16 vCPUs (Intel Xeon)."]}